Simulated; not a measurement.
{"formula": "Mg2(AsO4)F", "space_group": "Cc", "property": "effective masses", "method": {"name": "r²SCAN without spin–orbit coupling or phonons, as the bare bands' conductivity masses, averaged over each edge's carriers at 300 K", "program": "The DFT code and BoltzTraP2 26.3.1", "known_error": "We have no test on bands as narrow as its holes', whose masses depend strongly on the functional, and whose real carriers often hop as small polarons, while in our tests the electrons' masses of 12 semiconductors were 8% off HSE06's."}, "notes": ["A carrier's mass is the harmonic mean over directions.", "The distance to the next band is the least at one k-point, among the states within 0.1 eV of the edge.", "Coordinates of k are in the reciprocal axes of the conventional cell.", "The remaining notes are on the crystal's structure and ground state.", "The gap in r²SCAN is typically 20 to 30% too narrow, by our tests."], "structure": {"cell": {"a": 12.986, "b": 6.497, "c": 9.868, "beta": 116.37}, "sites": [["Mg", "4a", 0, 0.1089, 0], ["Mg", "4a", 0.0879, 0.2513, 0.344], ["Mg", "4a", 0.2034, 0.2909, 0.8787], ["Mg", "4a", 0.3091, 0.1168, 0.2389], ["As", "4a", 0.3185, 0.3903, 0.6727], ["As", "4a", 0.4697, 0.1002, 0.058], ["O", "4a", 0.0142, 0.1993, 0.4907], ["O", "4a", 0.0681, 0.4585, 0.7333], ["O", "4a", 0.2144, 0.4453, 0.4985], ["O", "4a", 0.2738, 0.1883, 0.7412], ["O", "4a", 0.3411, 0.4188, 0.2981], ["O", "4a", 0.3425, 0.1556, 0.0604], ["O", "4a", 0.4403, 0.3374, 0.6604], ["O", "4a", 0.452, 0.0942, 0.4368], ["F", "4a", 0.1111, 0.0734, 0.9058], ["F", "4a", 0.1495, 0.1596, 0.1987]], "relaxed_in": "r²SCAN", "starting_structure": "a guess, made by putting other elements into another crystal's structure, and relaxing or resizing it with learned potentials"}, "values": {"electron_mass_mₑ": 0.47, "electron_masses_by_direction_mₑ": {"at 13° from the normal to the ab plane": 0.44, "along b": 0.48, "at 13° from a": 0.49}, "electron_density_of_states_mass_mₑ": 0.46, "effective_density_of_conduction_states_at_300_K_per_cm3": 7.8e+18, "conduction_bottom_at": "Γ", "distance_to_the_next_conduction_band_eV": 1.74, "hole_mass_mₑ": 11, "hole_masses_by_direction_mₑ": {"at 17° from the normal to the bc plane": 44, "across that direction": 8.3}, "hole_density_of_states_mass_mₑ": 11, "effective_density_of_valence_states_at_300_K_per_cm3": 9.3e+20, "valence_top_at": "zone-boundary point k = (1, 0, 0)", "distance_to_the_next_valence_band_eV": 0.0}, "ground_state": {"method": "r²SCAN", "program": "dft", "energy_above_hull_meV_per_atom": 0, "magnetic_order": "none"}, "run_times": {"this_property": ["r²SCAN single point with band energies, 5 runs (32 atoms, 30 k-points): from 29 s (bands at 57 k-points) to 1.9 min (bands at 298 k-points) on 16 vCPUs (AMD EPYC), summing to 6.3 min.", "BoltzTraP2, band interpolation and Boltzmann transport (32 atoms, 9 bands, 476 irreducible k-points): 7 s on 4 vCPUs (AMD EPYC).", "Together these used 1.7 vCPU-hours."]}}